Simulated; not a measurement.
{"formula": "Lu11Y5O24", "space_group": "P1", "property": "orbital make-up of the electronic states", "method": {"name": "r²SCAN, with Löwdin's projections of the states", "program": "our DFT code", "known_error": "In our tests on 61 crystals, our DFT code and VASP agreed within 0.05 eV on a centre and 1 point on a share nine times in ten, but another choice of orbitals often changes a share by 10 to 60% of itself, and typically moves a centre by 0.1 eV, or by 0.3 for an early metal's d and 0.7 for a metal's p."}, "notes": ["Our DFT code projects the states on free atoms' orbitals, made orthogonal by Löwdin's method, and our own script averages over energy, so counts and shares are approximate.", "A shell's centre is the mean energy of the middle 80% of its filled states, over all its element's atoms, and its marks are the means around their 10% and 90% points. Its count includes its share of the bonds, so a formally empty shell has one too.", "What a shell has below the lowest energy that is counted, as in the 2s bands of N, O and F, is left out, so its count can be short.", "Energies are from the valence-band top, and states are counted down to −12 eV. A shell may have gaps between its marks, so its centre is a mean and needn't be a level. Weight in a distant band can pull a mark far out, and the centre too.", "The shares of the highest filled and the lowest empty state are means over any states that are degenerate with them. Those within 0.3 eV can differ, since a flatter band nearby can outweigh that state.", "The d shells of Lu and Y are wide enough to take in part of the neighbours' states, so their weight in the filled states can be too high.", "r²SCAN puts Lu's filled 4f levels too high, so their centre is too shallow, and their share of the highest filled states can be too high.", "These states are calculated without spin–orbit coupling, which would split Lu 4f.", "The remaining notes are on the crystal's structure and ground state.", "The gap in r²SCAN is typically 20 to 30% too narrow, by our tests."], "caution": "Some of these results are doubtful; see the notes after them.", "structure": {"cell": {"a": 9.028, "b": 9.042, "c": 9.042, "alpha": 109.52, "beta": 109.45, "gamma": 109.41}, "sites": [["Lu", "1a", 0, 0, 0], ["Lu", "1a", 0.0011, 0.5001, 0.5024], ["Lu", "1a", 0.2473, 0.7806, 0.0295], ["Lu", "1a", 0.2516, 0.2852, 0.5383], ["Lu", "1a", 0.2836, 0.0335, 0.8172], ["Lu", "1a", 0.4664, 0.7502, 0.7844], ["Lu", "1a", 0.4975, 0.5643, 0.0638], ["Lu", "1a", 0.5005, 0.0684, 0.5697], ["Lu", "1a", 0.7168, 0.5331, 0.7526], ["Lu", "1a", 0.7489, 0.2827, 0.0324], ["Lu", "1a", 0.9661, 0.2509, 0.7842], ["Y", "1a", 0.0339, 0.817, 0.2834], ["Y", "1a", 0.2164, 0.5323, 0.2506], ["Y", "1a", 0.5319, 0.3139, 0.2836], ["Y", "1a", 0.7507, 0.7838, 0.5354], ["Y", "1a", 0.782, 0.0338, 0.3151], ["O", "1a", 0.0173, 0.0608, 0.2639], ["O", "1a", 0.0237, 0.297, 0.58], ["O", "1a", 0.0246, 0.0268, 0.7646], ["O", "1a", 0.2058, 0.7514, 0.7604], ["O", "1a", 0.2162, 0.511, 0.9873], ["O", "1a", 0.2408, 0.0475, 0.5705], ["O", "1a", 0.2627, 0.5223, 0.5055], ["O", "1a", 0.2792, 0.0501, 0.0736], ["O", "1a", 0.2978, 0.8201, 0.3049], ["O", "1a", 0.4773, 0.2723, 0.4947], ["O", "1a", 0.4794, 0.5434, 0.3032], ["O", "1a", 0.4898, 0.5122, 0.8064], ["O", "1a", 0.5093, 0.3142, 0.0184], ["O", "1a", 0.5163, 0.8237, 0.0618], ["O", "1a", 0.5225, 0.0112, 0.7949], ["O", "1a", 0.707, 0.0151, 0.5266], ["O", "1a", 0.7184, 0.7952, 0.7774], ["O", "1a", 0.7416, 0.2423, 0.2598], ["O", "1a", 0.7616, 0.3286, 0.8081], ["O", "1a", 0.7771, 0.7694, 0.2894], ["O", "1a", 0.7957, 0.5537, 0.5498], ["O", "1a", 0.9762, 0.5524, 0.2741], ["O", "1a", 0.9786, 0.7385, 0.9979], ["O", "1a", 0.9841, 0.2467, 0.0408]], "relaxed_in": "r²SCAN", "starting_structure": "a guess, made by putting other elements into another crystal's structure, and relaxing or resizing it with learned potentials"}, "values": {"filled_shells": {"Lu 5d": {"electrons_per_atom": 1.2, "centre_eV": -2.45, "lower_mark_eV": -3.4, "upper_mark_eV": -1.0}, "Lu 4f": {"electrons_per_atom": 14.0, "centre_eV": -1.56, "lower_mark_eV": -2.1, "upper_mark_eV": -1.0}, "Y 4d": {"electrons_per_atom": 1.2, "centre_eV": -2.42, "lower_mark_eV": -3.4, "upper_mark_eV": -1.0}, "O 2p": {"electrons_per_atom": 4.9, "centre_eV": -1.9, "lower_mark_eV": -3.2, "upper_mark_eV": -0.4}}, "shares_within_0.3_eV_of_the_valence_band_top_percent": {"O 2p": 72, "Lu 4f": 24, "Lu 5d": 1, "Y 4d": 1, "the rest": 2}, "shares_within_0.3_eV_of_the_conduction_band_bottom_percent": {"Lu 5d": 13, "Y 4d": 8, "O 2p": 8, "the rest": 71}, "shares_of_the_highest_filled_state_percent": {"O 2p": 75, "Lu 4f": 22, "Lu 5d": 1, "the rest": 2}, "shares_of_the_lowest_empty_state_percent": {"Lu 5d": 12, "Y 4d": 7, "O 2p": 5, "the rest": 76}}, "ground_state": {"method": "r²SCAN", "program": "our DFT code", "energy_above_hull_meV_per_atom": 3, "magnetic_order": "none"}, "notes_on_the_results": {"notes": ["The rest of the states lies in shells that aren't named, such as most elements' outer s, or in no orbital, as between the atoms. At the conduction-band bottom it is so large that the named shells are a poor description. Most metals' empty p shells aren't projected on, so their neighbours' counts and shares take in part of that weight."]}, "run_times": {"this_property": ["Our DFT code, r²SCAN single point with density of states (40 atoms, 4×4×4 k-mesh, 8×8×8 k-mesh for the density of states): 14 min on 16 vCPUs (AMD EPYC)."]}}